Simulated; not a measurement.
{"formula": "CmTeI", "space_group": "Pmmn", "property": "magnetic ground state among collinear orders", "method": {"name": "r²SCAN+rVV10", "program": "dft", "known_error": "On compounds of Ce, Yb and the actinides in our tests, it told rightly whether a magnet has a net moment or is an antiferromagnet in 29 of 41, and gave moments to 30 of 43 that have no magnetic order."}, "notes": ["The moments are spins alone, and a site's is that within a sphere whose radius is about 0.4 of its atom's shortest bond.", "The values with spin–orbit coupling rest on a further run, with no atom moved and the spins started along c. All the others leave it out.", "Nearly all the compounds of Cm from which the hull is built are copies of like elements' compounds, so a missing competing phase is likelier than usual.", "The gap in r²SCAN+rVV10 is typically 20 to 30% too narrow, by our tests.", "With spin–orbit coupling a gap in r²SCAN+rVV10 is usually too narrow, so it needn't be nearer the real one than the gap without."], "caution": "Some of these results are doubtful; see the notes after them.", "values": {"magnetic_order": "antiferromagnetic", "kind_of_order_is_decided_in_this_method": true, "net_moment_μB_per_formula_unit": 0.0, "site_moments_μB": {"Cm": [6.82, -6.82]}, "with_spin_orbit": {"sizes_of_spin_moments_μB": {"Cm": 6.66}}, "without_it_on_the_same_k_points": {"sizes_of_spin_moments_μB": {"Cm": 6.82}}, "list_of_orders": [{"order": "the ground state's order (spins opposed in all of the Cm–Cm pairs at 4.43 Å, half at 4.52 Å, all at 6.19 Å and half at 7.33 Å)", "energy_meV_per_magnetic_atom": -8.4}, {"order": "spins opposed in none of the Cm–Cm pairs at 4.43 Å, all at 4.52 Å, none at 6.19 Å and all at 7.33 Å", "energy_meV_per_magnetic_atom": -6.2}, {"order": "spins opposed in none of the Cm–Cm pairs at 4.43 Å, all at 4.52 Å, none at 6.19 Å and none at 7.33 Å", "energy_meV_per_magnetic_atom": -6.2}, {"order": "spins opposed in none of the Cm–Cm pairs at 4.43 Å, half at 4.52 Å, all at 6.19 Å and half at 7.33 Å", "energy_meV_per_magnetic_atom": -6.2}, {"order": "parallel spins", "energy_meV_per_magnetic_atom": 0}]}, "structure": {"origin_choice": 2, "cell": {"a": 4.429, "b": 6.189, "c": 8.693}, "sites": [["Cm", "2a", 0.25, 0.25, 0.1403], ["Te", "2b", 0.25, 0.75, 0.1148], ["I", "2b", 0.25, 0.75, 0.6122]], "relaxed_in": "r²SCAN+rVV10", "starting_structure": "a guess, made by putting other elements into another crystal's structure, with its cell estimated from like compounds, by learned potentials and a fit to DFT's volumes"}, "ground_state": {"method": "r²SCAN+rVV10", "program": "dft", "energy_above_hull_meV_per_atom": 24}, "notes_on_the_results": {"notes": ["By their coarse meshes of k-points, the list's energies can be several meV off.", "The crystal's relaxation moved far from the starting structure.", "Spins are opposed in all of the Cm–Cm pairs at 4.43 Å and in half at 4.52 Å. The spins form alternating (110) layers, 3.6 Å apart. The pairs that Te bridges at over 140° are Cm–Te–Cm at 6.19 Å (172°), all opposed.", "This is the lowest state found from 12 collinear starts. The list's distances and energies, per Cm, are from rougher runs with fewer k-points, on the structure relaxed from parallel spins. With the two compared states relaxed and with the full k-points, this state lies 7.9 meV per Cm below parallel spins. The list leaves out further states, from −6.1 up."]}}